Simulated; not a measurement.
{"formula": "AcSCl", "space_group": "P2_1/c", "property": "band gap", "method": {"name": "HSE06, without phonons or spin–orbit coupling, but for the values that name the coupling", "program": "dft", "known_error": "In our tests on crystals other than halides to which it gave 4 to 6 eV, HSE06 missed 14 measured band gaps by 0.4 eV on average, nearly always too narrow, and 28 edges of absorption by as much, either way."}, "notes": ["HSE06's band edges were sought on its k-mesh, at points where the ground state's bands lie at or near their edges, and where its own levels pointed to a narrower gap. So a place that symmetry doesn't fix is usually taken from those bands, and is only rough.", "The change that spin–orbit coupling makes to the gap is from HSE06 made self-consistent with it.", "Coordinates of k are in the reciprocal axes of the conventional cell."], "caution": "The crystal's structure or ground state is in some doubt; see the notes after the results.", "values": {"band_gap_eV": 4.39, "gap_type": "indirect", "valence_top_at": "near k = (0.25, 0, −0.5)", "conduction_bottom_at": "near k = (0.5, 0.25, 0)", "least_direct_gap_eV": 4.48, "least_direct_gap_at": "near k = (0.5, 0.4, 0)", "band_gap_with_spin_orbit_eV": 4.39, "least_direct_gap_with_spin_orbit_eV": 4.47}, "structure": {"cell": {"a": 7.297, "b": 7.153, "c": 7.351, "beta": 101.17}, "sites": [["Ac", "4e", 0.1967, 0.0352, 0.2896], ["S", "4e", 0.0461, 0.7511, 0.0106], ["Cl", "4e", 0.4587, 0.2133, 0.6219]], "relaxed_in": "r²SCAN+rVV10", "starting_structure": "a guess, made by putting other elements into another crystal's structure, and relaxing or resizing it with learned potentials"}, "ground_state": {"method": "r²SCAN+rVV10", "program": "dft", "energy_above_hull_meV_per_atom": 21, "band_gap_eV": 3.78, "band_gap_with_spin_orbit_eV": 3.77, "magnetic_order": "none"}, "notes_on_the_results": {"notes": ["The remaining notes are on the crystal's structure and ground state.", "Started from a learned potential's guess instead, DFT relaxes the crystal into another form, with space group P4/nmm and 29.52 Å³ per atom, which is 8 meV per atom lower.", "Another structure of this formula, one from our own calculations in space group R-3m, lies 21 meV per atom below the crystal."]}, "run_times": {"this_property": ["HSE06 single point with band energies, 2 runs (12 atoms): 22 s (12 k-points, bands at 4 k-points) and 32 s (16 k-points, bands at 9 k-points) on 16 vCPUs.", "HSE06+SOC single point with band energies (12 atoms, 12 k-points, bands at 4 k-points): 20 min on 32 vCPUs (Intel Xeon).", "Together these used 11 vCPU-hours."]}}